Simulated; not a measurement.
{"formula": "Ni2Al5", "space_group": "P6_3/mmc", "property": "plasma frequency and Fermi velocity", "method": {"name": "r²SCAN", "program": "The DFT code and BoltzTraP2 26.3.1", "known_error": "In our tests on 28 metals, its plasma frequencies missed the measured ones by 13% in the median and were mostly too high, most of all in the magnets Fe and FeSn, at 1.7 and 2.6 times the measured."}, "notes": ["BoltzTraP2 interpolated the bands from 793 irreducible k-points. The sums over the Fermi surface are at 300 K, without spin–orbit coupling. The plasma frequency is Drude's, unscreened. All electrons are taken to have one mean free path λ, which isn't calculated. Correlations that make electrons heavier are left out."], "structure": {"cell": {"a": 7.781, "c": 7.409}, "sites": [["Ni", "2c", "1/3", "2/3", 0.25], ["Ni", "6h", 0.8707, 0.7414, 0.25], ["Al", "2a", 0, 0, 0], ["Al", "6h", 0.5274, 0.0548, 0.25], ["Al", "12k", 0.194, 0.388, 0.0587]], "relaxed_in": "r²SCAN", "starting_structure": "a guess, made by putting other elements into another crystal's structure, and relaxing or resizing it with learned potentials"}, "values": {"plasma_frequency_eV": 3.81, "rms_fermi_velocity_1e5_m_per_s": 4.34, "resistivity_times_mean_free_path_1e-16_ohm_m2": 16.0, "lowest_plasma_frequency_eV": 3.52, "highest_plasma_frequency_eV": 3.94, "resistivity_times_mean_free_path_along_best_axis_1e-16_ohm_m2": 15.4, "resistivity_times_mean_free_path_along_worst_axis_1e-16_ohm_m2": 17.2}, "ground_state": {"method": "r²SCAN", "program": "dft", "energy_above_hull_meV_per_atom": 32, "magnetic_order": "none"}, "notes_on_the_results": {"notes": ["The plasma frequency is 3.94 eV in the ab plane and 3.52 along c, with a root mean square of 3.81. On their own k-mesh, these sums have 0.41 states per eV and atom at the Fermi level.", "The resistivity times λ is 15.4 × 10⁻¹⁶ Ω m² in the ab plane and 17.2 along c, with a harmonic mean of 16.0."]}, "run_times": {"this_property": ["r²SCAN single point with band energies, 10 runs (28 atoms, 150 k-points): from 9 s (bands at 28 k-points) to 60 s (bands at 320 k-points) on 16 vCPUs (Intel Xeon), summing to 5.6 min.", "BoltzTraP2, band interpolation and Boltzmann transport, 5 runs (28 atoms): from 2 s (8 bands, 28 irreducible k-points) to 8 s (9 bands, 793 irreducible k-points) on 4 vCPUs (AMD EPYC), summing to 20 s.", "Together these used 91 vCPU-minutes."]}}